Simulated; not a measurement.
{"reaction": "SnHCl3 + SiH4 → SnH2Cl2 + SiH3Cl", "what": "Exchange of ligands in the gas: Cl on Sn changes places with H on the Si of SiH4.", "about": "One reaction of two uncharged molecules in the gas. The first is a precursor for atomic layer or chemical vapour deposition, a fragment of one or the product of its earlier exchanges, and the other a co-reactant, etchant, by-product or radical that it may meet. Such reactions run where doses overlap, and are only analogues of those on a surface. The reaction was listed by rule, so the same pair may react faster in another way, and its molecules may never have been made. Each is taken as a monomer, though some, such as BH3 and many of Al's, dimerise. Formulas show which atoms are joined, and no multiple bonds.", "method": {"program": "PySCF 2.15.1, in Gaussian basis sets with density fitting. Elements beyond Kr have scalar-relativistic core potentials, and lighter ones no relativity.", "search": "The learned potential OrbMol-v2 searched each molecule's shapes, conformers and spins. It sought the path from random guesses with the bonds half made, and by drawing the free molecules together, and followed each saddle down on both sides. Isomers of one complex are taken to interconvert freely.", "structures": "The lowest few forms of each molecule and the lowest path's saddles were relaxed in ωB97X-D3(BJ), in def2-TZVP with def2-SVP on C and H. So were that path's intermediates, and the reactants' complex and the deepest one where the potential binds them by over 34 kJ/mol, in one whole spin. That functional also gave the harmonic vibrations (by finite differences), the dipoles, the Mayer bond orders and the Hirshfeld charges, whose free atoms are spherical, spin-restricted Hartree–Fock ones.", "energies": "Single points on those structures in def2-TZVPD, with no counterpoise correction. ωB97M-V is the main method, and each molecule has the spin that is lowest in it. Open shells are unrestricted, and so is a singlet saddle, pair's complex or molecule with a partly filled d shell, where ωB97X-D3(BJ) finds that lower. Those states were tested for stability only in that functional, from which the others start. The d⁰ molecules of Cr, Ru and Os were tested too, unless a doubt says otherwise, but are taken as open shells only where all four functionals prefer that by 8 kJ/mol or more, since exact exchange favours it. Other singlet molecules are restricted and untested. r²SCAN has no exact exchange, and usually puts barriers too low. Spin–orbit coupling is left out, but for the levels of free O, OH and halogen atoms, which are from separate first-order PBE0 runs in our DFT code.", "CCSD(T)": "On restricted Hartree–Fock orbitals with a frozen core, in def2-TZVPP, plus MP2's change on going to def2-QZVPP. It isn't extrapolated to a complete basis. Transition metals' outer s and p shells, and the d shells of Ga to Br and In to I, are correlated in these valence bases with no counterpoise correction, which overbinds their saddles and complexes (by up to 26 kJ/mol, or 39%, in a few tests in MP2).", "thermal_terms": "Ideal gases at 1 bar, of rigid rotors with unscaled harmonic vibrations, each in one conformer. The entropy of modes under about 100 cm⁻¹ is damped by Grimme's formula. All the methods share these terms.", "rates": "Transition-state theory from the free reactants over each saddle, with Eckart's tunnelling. That is in series with their meeting, as hard spheres 5 Å across, and with the products' parting, by detailed balance with such a meeting (or for a single product, with its falling apart at kT/h). They're forward rates, in the limit of high pressure, with any complex in a steady state. An error of 10 kJ/mol changes one eightfold at 300 °C. The shared entropies' error can be tenfold too, and isn't in the spread."}, "known_errors": ["Against measurements on small molecules, ωB97M-V missed three of our five marks. Its reaction enthalpies are off by 7 kJ/mol on average (8%) in 27 cases with no transition metal, which passed, and by 20 (24%) in 14 with one, which missed. Its 16 rates of abstraction are off threefold on average, which passed. Its 12 other rates are off twentyfold, and their changes between like cases by 106%, which missed. The worst are its only two of transition metals: Ti(NMe2)4 with NH3 is ten million times too slow, for no known reason, and Fe(CO)4 with H2, which changes spin, 20,000 times too fast. Its 20 activation energies are off by 7 kJ/mol (42%), which missed. In that order CCSD(T), which lacks that Ti case, is off by 6%, 16%, elevenfold, eightfold and 21%. Four more cases have no calculated rate. Nearly all the rates are of silanes and germanes, and none is of Mo, W, Ru, Rh or Ir, nor of an exchange between centres, a silylation, an addition to an oxo or a transfer of O.", "In 47 random cases with a rate, most of them small, a separate search from other random starts gave one over ten times higher in 1 (2%), by 300,000 times, and over ten times lower in 2.", "DFT refines only the potential's lowest saddle for a stage, unless that fails. "], "molecules": {"SnHCl3": {"spin": "singlet", "reacting_bonds": ["Sn–Cl 2.29 Å, order 1.01"], "charges_e": ["Sn +0.55"], "dipole_D": 2.09, "symmetry_number": 3}, "SiH4": {"spin": "singlet", "reacting_bonds": ["Si–H 1.48 Å, order 0.96"], "charges_e": ["Si +0.29"], "dipole_D": 0.0, "symmetry_number": 12}, "SnH2Cl2": {"spin": "singlet", "reacting_bonds": ["Sn–H 1.69 Å, order 0.93"], "charges_e": ["Sn +0.52"], "dipole_D": 2.67, "symmetry_number": 2}, "SiH3Cl": {"spin": "singlet", "reacting_bonds": ["Si–Cl 2.05 Å, order 1.13"], "charges_e": ["Si +0.34"], "dipole_D": 1.34, "symmetry_number": 3}}, "reaction_enthalpy_at_298_K_kJ_mol": {"ωB97M-V": -9.8, "PW6B95-D3(BJ)": -7.2, "PBE0-D3(BJ)": -8.4, "r²SCAN-D4": -6.7, "CCSD(T)": -5.2, "range": "4.6 kJ/mol, of values near zero", "signs": "agree"}, "of_which_zero_point_kJ_mol": 2.0, "reaction_entropy_at_298_K_J_mol_K": 16.7, "ωB97M-V_reaction_free_energy_at_1_bar_kJ_mol": {"100 °C": -16.3, "200 °C": -18.2, "300 °C": -20.2, "400 °C": -22.2}, "paths": [{"whole_spin": "singlet", "tries": 192, "path": "The lowest found. A lower one may exist.", "stages": [{"saddle_between": "the reactants' complex and the products' complex, by descents in DFT", "imaginary_mode_cm-1": "328i", "enthalpy_over_the_free_reactants_at_298_K_kJ_mol": {"ωB97M-V": 140.2, "PW6B95-D3(BJ)": 130.7, "PBE0-D3(BJ)": 126.4, "r²SCAN-D4": 127.4, "CCSD(T)": 144.8, "range": "18.4 kJ/mol, 14% of their mean size", "signs": "agree"}, "of_which_zero_point_kJ_mol": 5.5, "entropy_at_298_K_J_mol_K": -135.3, "parting": ["Sn–Cl 2.58 Å, order 0.52", "Si–H 1.67 Å, order 0.47"], "forming": ["Sn–H 1.84 Å, order 0.45", "Si–Cl 2.44 Å, order 0.56"], "other_bonds_between_the_two": ["Sn–Si 3.11 Å, order 0.20"], "charge_on_the_first_reactants_atoms_e": -0.07, "structure_Å": "Sn 0.00 0.00 0.00; Cl 2.45 0.75 0.25; Cl -1.71 -1.59 -0.16; Cl -0.15 0.99 -2.06; H -0.42 0.86 1.39; Si 2.65 -1.52 -0.59; H 4.03 -1.41 -0.05; H 2.44 -1.10 -1.98; H 1.10 -1.47 0.03; H 2.37 -2.99 -0.49"}]}], "rates": {"°C": [100, 200, 300, 400], "log10_rate_constant_cm3_per_molecule_and_s": {"ωB97M-V": [-33.1, -28.9, -26.0, -24.0], "PW6B95-D3(BJ)": [-31.8, -27.8, -25.2, -23.3], "PBE0-D3(BJ)": [-31.2, -27.3, -24.8, -23.0], "r²SCAN-D4": [-31.3, -27.4, -24.9, -23.0], "CCSD(T)": [-33.8, -29.4, -26.5, -24.4], "range": [2.6, 2.1, 1.7, 1.4]}, "ωB97M-V_log10_chance_per_collision": [-23.8, -19.5, -16.8, -14.8], "ωB97M-V_limited_at_300_°C_by": "a saddle", "ωB97M-V_tunnelling_factor_at_the_highest_saddle": [1.1, 1.0, 1.0, 1.0]}, "run_times": ["search over shapes, conformers and spins, with the learned potential OrbMol-v2, 4 runs (5 atoms): 12 to 18 s each on 4 vCPUs (AMD EPYC, Intel Xeon).", "ωB97X-D3(BJ) relaxations and vibrations, and single points in four functionals, in PySCF (5 atoms): 115 s on 8 vCPUs (Intel Xeon).", "ωB97X-D3(BJ) relaxations and vibrations, and single points in four functionals, in PySCF, 3 runs (5 atoms): 24 to 122 s each on 4 vCPUs (AMD EPYC).", "search for a reaction's path, with the learned potential OrbMol-v2, 2 runs (10 atoms): 175 to 349 s each on 16 vCPUs (AMD EPYC).", "ωB97X-D3(BJ) saddle search and vibrations, and single points in four functionals, in PySCF (10 atoms): 1,540 s on 8 vCPUs (AMD EPYC).", "CCSD(T) in a triple-zeta basis, and MP2 in that and a quadruple-zeta one, in PySCF (10 atoms): 742 s on 16 vCPUs (AMD EPYC).", "CCSD(T) in a triple-zeta basis, and MP2 in that and a quadruple-zeta one, in PySCF (5 atoms): 93 s on 8 vCPUs (AMD EPYC).", "CCSD(T) in a triple-zeta basis, and MP2 in that and a quadruple-zeta one, in PySCF, 3 runs (5 atoms): 24 to 123 s each on 4 vCPUs (AMD EPYC)."]}